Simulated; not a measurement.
{"property": "nucleation of a metal on a surface: a small cluster", "metal": "Ir", "atoms": 3, "substrate": "Si₀.₅Ge₀.₅(100)-(2×1), with one H on each dimer atom", "series": ["Ir clusters on Si₀.₅Ge₀.₅(100)-(2×1), with one H on each dimer atom, by the number of atoms", "Clusters of 3 atoms on Si₀.₅Ge₀.₅(100)-(2×1), with one H on each dimer atom, by the metal", "Clusters of 3 Ir atoms, by the substrate"], "slab": "The slab was cut from the bulk crystal, with 7 atomic layers and an H-capped back. The lowest 2 layers and their H are held. Its cell has 80 atoms. The alloy is one random arrangement, with each layer half Ge and every dimer Si–Ge, whereas Ge gathers at a real face.", "method": "Plane-wave PAW DFT, with a dipole correction, a 2×2 k-mesh shifted off Γ and 0.03 eV of Gaussian smearing, from which the energies are extrapolated to none. r²SCAN+rVV10 (cutoff 570 eV) chose the structures. PBEsol (510 eV) and rev-vdW-DF2 (510 eV) relaxed those again wherever they give a value, with no wider search. All are on r²SCAN+rVV10's lattice. In the DFT code each final energy had a search for lower electronic states with collinear spins, which doesn't try every magnetic order. There is no spin–orbit, zero-point or thermal term, and no vibrations were calculated. The free atom is in each method's lowest state, which needn't be the real atom's.", "search": "The learned potentials PET-MAD-S v1.6.0 and PET-OMat-S v1.0.0 (with D3) and a third one relaxed 530 random, grown and altered starts, and any that split or came within 4.3 Å of its periodic image was dropped. r²SCAN+rVV10 at 450 eV on a 1×1 k-mesh shifted off Γ began to relax 9 of their low structures, and went on with 2, of which 1 had the full settings. A potential also chose some of the relaxations' steps, but every structure here ends on DFT's own forces (at most 0.06 eV/Å, or 0.08 in the other relaxed methods).", "definitions": "On the learned potentials most of this metal's clusters break bonds of this surface, so flat and heaped ones aren't compared. The energies are of the lowest structure that was met by relaxing clusters onto the surface, and include any reaction, so the binding against free atoms is only a lower bound. A positive binding is a gain.", "known_errors": "This method missed our own marks against measurements. In r²SCAN+rVV10, dimers' binding on metals had a median error of 47% (0.09 eV; always guessing the measured median gives 34%), too strong in 6 of 14, with the right sign in 10 of 11 changes over 0.1 eV. Lone atoms' binding, nearly all on metals, had a median error of 26% (0.53 eV; always guessing the measured median gives 15%), too strong in 21 of 26, with the right sign in 48 of 62 changes over 0.1 eV. Whether the flat cluster of six is the lower gave the observed wetting in 50 of 59 pairs, and wrongly said 'wets' in 9 and 'does not wet' in 0, while guessing that metals alone are wetted gets 50. No nitride, silica or passivated face was among these. A search of twice the effort from another seed, on 5 random pairs of this sort, ended over 0.1 eV lower for 3 of 10 structures and as much higher for 1 (by at most 0.6 eV, or 4% of that one's binding against free atoms).", "doubts": ["Some of these results are doubtful; see the notes after them."], "energies_eV": {"energy per atom over the bulk metal": {"r²SCAN+rVV10": 0.96, "PBEsol": 0.73, "rev-vdW-DF2": 0.83}, "binding per atom, against free atoms": {"r²SCAN+rVV10": 6.62, "PBEsol": 7.64, "rev-vdW-DF2": 6.88}}, "structures_in_r²SCAN+rVV10": {"surface_cell_ang": [[11.07, 0.0], [0.0, 11.07]], "lowest": {"shape": "planar", "distances_between_neighbours_ang": [3.03, 3.18], "each_atom's_nearest_in_the_slab_ang": ["H 1.59, H 1.62, H 1.72, H 1.83, Si 2.27, Si 2.45", "Si 2.22, Si 2.31, Si 2.40", "H 1.85, Si 2.28, Ge 2.31, Si 2.41, Ge 2.57"], "heights_over_the_clean_slab's_highest_atom_but_H_ang": [0.97, 0.09, 0.19], "slab_bonds_parted": {"Ge–Ge": 1, "Ge–H": 2, "Ge–Si": 2, "H–Si": 1, "Si–Si": 1}, "largest_move_of_a_slab_atom_but_H_ang": 2.51, "bader_charge_e": -3.22, "atoms'_Hirshfeld_moments_muB": [0.0, 0.1, 0.2], "moment_of_the_cell_muB": 1.0, "highest_filled_and_lowest_empty_level_on_the_mesh_from_the_vacuum_eV": [-4.73, -4.28], "binding_within_the_cluster_lifted_off_and_frozen_eV": 3.12, "binding_of_that_frozen_cluster_to_the_slab_eV": 16.73, "distance_to_its_periodic_image_ang": 7.2, "atoms_from_its_middle_ang": ["Ir -1.47 1.79 0.55", "Ir 0.13 -2.28 -0.33", "Ir 1.34 0.49 -0.23"], "nearest_slab_atoms_ang": ["H -1.10 1.39 2.05", "H -2.89 1.94 1.31", "H -1.18 3.40 1.08", "H 0.34 1.97 0.27", "Si -0.88 -0.37 0.19", "Si 0.85 -0.85 -2.00", "Ge 2.54 -1.35 0.47", "Si -1.63 -3.45 -1.46", "Si -1.23 3.93 -0.62", "Ge 3.29 1.78 -1.30", "Ge 1.69 -4.35 -0.42", "Ge -2.00 2.03 -2.03", "Ge -3.83 1.25 -0.54"]}}, "lone_adatom": {"in_r²SCAN+rVV10": {"each_atom's_nearest_in_the_slab_ang": ["H 1.59, Si 2.38, Si 2.40, Si 2.43, Ge 2.48, Si 2.53, Si 2.61, Ge 2.61"], "heights_over_the_clean_slab's_highest_atom_but_H_ang": [-0.11], "slab_bonds_parted": {"Ge–H": 1, "Ge–Si": 1}, "largest_move_of_a_slab_atom_but_H_ang": 0.77, "bader_charge_e": -1.14, "atoms'_Hirshfeld_moments_muB": [0.1], "moment_of_the_cell_muB": 1.0, "highest_filled_and_lowest_empty_level_on_the_mesh_from_the_vacuum_eV": [-4.98, -4.2]}}, "free_atom's_unpaired_electrons": {"r²SCAN+rVV10": 3.0, "PBEsol": 3.0, "rev-vdW-DF2": 3.0, "HSE06+D3(BJ)": 3.0}, "bulk_metal_cohesive_energy_eV": {"r²SCAN+rVV10": 7.58, "PBEsol": 8.38, "rev-vdW-DF2": 7.71}, "clean_slab_in_r²SCAN+rVV10": {"band_edges_from_the_vacuum_on_a_2x2_mesh_through_Gamma_eV": [-5.02, -3.58]}, "other_runs": "Those of the lone adatom, the clean slab and the other references are in this pair's record of two atoms, and each smaller cluster's in its own.", "notes_on_the_results": {"doubts": ["Under the lowest cluster, a slab atom over 4.5 Å away moved by 1.1 Å, so its energy may include a change of the surface itself.", "Where a surface reacts, a wider search often finds a lower lone adatom, and this one has had none. So no binding of a lone adatom, or against one, is given.", "On the learned potentials, bonds of the slab parted under 100% of the clusters of four that were let down on it. Such structures are many, so a lower one may well have been missed, for the lone adatom too.", "The program questioned the state or energy of the lowest cluster of 2 in HSE06+D3(BJ) (dispersion_reference_change)."]}, "run_times": ["relaxations with a learned potential, and not DFT, 2 runs (83 atoms): 10 s each on one shared H100.", "search for a cluster's structures on the learned potential PET-MAD-S v1.6.0 (83 atoms): 1,284 s on 8 vCPUs (Intel Xeon).", "search for a cluster's structures on the learned potential PET-OMat-S v1.0.0 (83 atoms): 961 s on 8 vCPUs (Intel Xeon).", "r²SCAN+rVV10 points of a first look at a cluster, in the DFT code, 2 runs (83 atoms): 133 to 273 s each on 8 vCPUs (AMD EPYC, Intel Xeon).", "r²SCAN+rVV10 points of a first look at a cluster (first steps chosen on PET-MAD-S v1.6.0, corrected to them), in the DFT code, 2 runs (83 atoms): 206 to 227 s each on 8 vCPUs (AMD EPYC 9755, Intel Xeon).", "r²SCAN+rVV10 points of a first look at a cluster (first steps chosen on PET-OMat-S v1.0.0, corrected to them), in the DFT code, 5 runs (83 atoms): 260 to 302 s each on 8 vCPUs (AMD EPYC 9755, Intel Xeon).", "r²SCAN+rVV10 points that relax a cluster (first steps chosen on PET-MAD-S v1.6.0, corrected to them), in the DFT code, 2 runs (83 atoms): 193 to 286 s each on 8 vCPUs (AMD EPYC, AMD EPYC 9755).", "r²SCAN+rVV10 points that relax a cluster, with the search for lower states (first steps chosen on PET-MAD-S v1.6.0, corrected to them), in the DFT code (83 atoms): 750 s on 16 vCPUs (AMD EPYC 9755).", "PBEsol points that relax a cluster, with the search for lower states (first steps chosen on PET-MAD-S v1.6.0, corrected to them), in the DFT code (83 atoms): 152 s on 16 vCPUs (AMD EPYC).", "rev-vdW-DF2 points that relax a cluster, with the search for lower states (first steps chosen on PET-MAD-S v1.6.0, corrected to them), in the DFT code (83 atoms): 289 s on 16 vCPUs (Intel Xeon 6975P-C).", "r²SCAN+rVV10 single points of a cluster lifted off its slab, with the search for lower states, in the DFT code (3 atoms): 1,949 s on 8 vCPUs (Intel Xeon)."]}